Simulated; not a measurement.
{"formula": "Gd6IrCl10", "space_group": "P-1", "property": "Bader charges", "method": {"name": "r²SCAN+rVV10, with Bader's analysis of the density", "program": "our DFT code", "known_error": "In our tests on over 100 crystals, our DFT code's and VASP's mean charges of an element differed by 0.01 e in the median, and by about 0.3 e at most, in perchlorates, where our DFT code's match a calculation with all the electrons."}, "notes": ["Sites are numbered by element in the order of the structure's list, and are given only where an element's atoms differ by 0.05 e or more.", "A Bader charge is not an oxidation state: in a salt it's usually smaller, and in an alloy it also counts how the atoms share the space.", "Our own script averages the atoms' charges, and gives any maximum of the density on a bond between two like atoms of a non-metal or metalloid to those atoms.", "The values leave out spin–orbit coupling.", "The remaining notes are on the crystal's structure and ground state.", "r²SCAN+rVV10 can choose the wrong magnetic order, or give one to a crystal that really has none."], "caution": "The crystal's structure or ground state is in some doubt; see the notes after the results.", "structure": {"cell": {"a": 7.129, "b": 8.873, "c": 8.8, "alpha": 110.61, "beta": 108.24, "gamma": 96.95}, "sites": [["Gd", "2i", 0.018, 0.8925, 0.6861], ["Gd", "2i", 0.1398, 0.7463, 0.0539], ["Gd", "2i", 0.3911, 0.2057, 0.1618], ["Ir", "1a", 0, 0, 0], ["Cl", "2i", 0.0984, 0.836, 0.3745], ["Cl", "2i", 0.1868, 0.6339, 0.7316], ["Cl", "2i", 0.2565, 0.4568, 0.0771], ["Cl", "2i", 0.3789, 0.2895, 0.4809], ["Cl", "2i", 0.4412, 0.0765, 0.8267]], "relaxed_in": "r²SCAN+rVV10", "starting_structure": "a guess, made by putting other elements into another crystal's structure, and relaxing or resizing it with learned potentials"}, "values": {"mean_charges_e": {"Gd": 1.75, "Ir": -2.77, "Cl": -0.78}, "charges_of_unlike_sites_e": {"Gd1": 1.72, "Gd2": 1.76, "Gd3": 1.78, "Cl1": -0.78, "Cl2": -0.78, "Cl3": -0.78, "Cl4": -0.74, "Cl5": -0.81}, "mean_basin_volumes_Å3": {"Gd": 18.1, "Ir": 34.7, "Cl": 32.7}}, "ground_state": {"method": "r²SCAN+rVV10", "program": "our DFT code", "energy_above_hull_meV_per_atom": 20, "magnetic_order": "antiferromagnetic"}, "notes_on_the_results": {"notes": ["The remaining notes are on the crystal's structure and ground state.", "The ground state's band edges weren't searched for again with spin–orbit coupling, so its gap with that may be too wide.", "In r²SCAN+rVV10, a gap as narrow as this crystal's is often half the real one, or less."]}, "run_times": {"this_property": ["Our DFT code, r²SCAN+rVV10 single point with Bader charges (34 atoms, 126 k-points, spin-polarised): 14 min on 16 vCPUs (AMD EPYC)."]}}